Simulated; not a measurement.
{"reaction": "WH2Cp2 + N2H4 → WH2(NH2NH)Cp + CpH", "what": "Protolysis in the gas: the NH2NH of N2H4 takes the place of Cp on W, and that leaves with its H.", "abbreviations": {"CpH": "cyclopentadiene, C5H6", "Cp": "cyclopentadienyl, C5H5"}, "about": "One reaction of two uncharged molecules in the gas. The first is a precursor for atomic layer or chemical vapour deposition, a fragment of one or the product of its earlier exchanges, and the other a co-reactant, etchant, by-product or radical that it may meet. Such reactions run where doses overlap, and are only analogues of those on a surface. The reaction was listed by rule, so the same pair may react faster in another way, and its molecules may never have been made. Each is taken as a monomer, though some, such as BH3 and many of Al's, dimerise. Formulas show which atoms are joined, and no multiple bonds.", "method": {"program": "PySCF 2.15.1, in Gaussian basis sets with density fitting. Elements beyond Kr have scalar-relativistic core potentials, and lighter ones no relativity.", "search": "The learned potential OrbMol-v2 searched each molecule's shapes, conformers and spins. It sought the path from random guesses with the bonds half made, and by drawing the free molecules together, and followed each saddle down on both sides. Isomers of one complex are taken to interconvert freely.", "structures": "The lowest few forms of each molecule and the lowest path's saddles were relaxed in ωB97X-D3(BJ), in def2-TZVP with def2-SVP on C and H. So were that path's intermediates, and the reactants' complex and the deepest one where the potential binds them by over 34 kJ/mol, in one whole spin. That functional also gave the harmonic vibrations (by finite differences), the dipoles, the Mayer bond orders and the Hirshfeld charges, whose free atoms are spherical, spin-restricted Hartree–Fock ones.", "energies": "Single points on those structures in def2-TZVPD, with no counterpoise correction. ωB97M-V is the main method, and each molecule has the spin that is lowest in it. Open shells are unrestricted, and so is a singlet saddle, pair's complex or molecule with a partly filled d shell, where ωB97X-D3(BJ) finds that lower. Those states were tested for stability only in that functional, from which the others start. The d⁰ molecules of Cr, Ru and Os were tested too, unless a doubt says otherwise, but are taken as open shells only where all four functionals prefer that by 8 kJ/mol or more, since exact exchange favours it. Other singlet molecules are restricted and untested. r²SCAN has no exact exchange, and usually puts barriers too low. Spin–orbit coupling is left out, but for the levels of free O, OH and halogen atoms, which are from separate first-order PBE0 runs in our DFT code.", "thermal_terms": "Ideal gases at 1 bar, of rigid rotors with unscaled harmonic vibrations, each in one conformer. The entropy of modes under about 100 cm⁻¹ is damped by Grimme's formula. All the methods share these terms.", "rates": "Transition-state theory from the free reactants over each saddle, with Eckart's tunnelling. That is in series with their meeting, as hard spheres 5 Å across, and with the products' parting, by detailed balance with such a meeting (or for a single product, with its falling apart at kT/h). They're forward rates, in the limit of high pressure, with any complex in a steady state. An error of 10 kJ/mol changes one eightfold at 300 °C. The shared entropies' error can be tenfold too, and isn't in the spread."}, "known_errors": ["Against measurements on small molecules, ωB97M-V missed three of our five marks. Its reaction enthalpies are off by 7 kJ/mol on average (8%) in 27 cases with no transition metal, which passed, and by 20 (24%) in 14 with one, which missed. Its 16 rates of abstraction are off threefold on average, which passed. Its 12 other rates are off twentyfold, and their changes between like cases by 106%, which missed. The worst are its only two of transition metals: Ti(NMe2)4 with NH3 is ten million times too slow, for no known reason, and Fe(CO)4 with H2, which changes spin, 20,000 times too fast. Its 20 activation energies are off by 7 kJ/mol (42%), which missed. In that order CCSD(T), which lacks that Ti case, is off by 6%, 16%, elevenfold, eightfold and 21%. Four more cases have no calculated rate. Nearly all the rates are of silanes and germanes, and none is of Mo, W, Ru, Rh or Ir, nor of an exchange between centres, a silylation, an addition to an oxo or a transfer of O.", "In 47 random cases with a rate, most of them small, a separate search from other random starts gave one over ten times higher in 1 (2%), by 300,000 times, and over ten times lower in 2.", "DFT refines only the potential's lowest saddle for a stage, unless that fails. "], "molecules": {"WH2Cp2": {"spin": "singlet", "reacting_bonds": ["W–C 2.22 Å, order 0.55; summed over that group's 5 donor atoms, 2.46"], "charges_e": ["W +0.17"], "dipole_D": 1.55, "symmetry_number": 2}, "N2H4": {"spin": "singlet", "reacting_bonds": ["H–N 1.02 Å, order 0.99"], "dipole_D": 2.04, "symmetry_number": 2}, "WH2(NH2NH)Cp": {"spin": "singlet", "reacting_bonds": ["W–N 1.94 Å, order 1.02; summed over that group's 2 donor atoms, 1.45"], "charges_e": ["W +0.23"], "dipole_D": 4.16, "symmetry_number": 1}, "CpH": {"spin": "singlet", "reacting_bonds": ["H–C 1.11 Å, order 0.92"], "dipole_D": 0.49, "symmetry_number": 2}}, "reaction_enthalpy_at_298_K_kJ_mol": {"ωB97M-V": 130.1, "PW6B95-D3(BJ)": 140.1, "PBE0-D3(BJ)": 137.7, "r²SCAN-D4": 121.2, "range": "18.9 kJ/mol, 14% of their mean size", "signs": "agree"}, "of_which_zero_point_kJ_mol": -7.8, "reaction_entropy_at_298_K_J_mol_K": 29.7, "ωB97M-V_reaction_free_energy_at_1_bar_kJ_mol": {"100 °C": 118.9, "200 °C": 115.5, "300 °C": 112.0, "400 °C": 108.5}, "paths": [{"whole_spin": "singlet", "tries": 228, "path": "The lowest found. A lower one may exist.", "stages": [{"saddle_between": "the reactants' complex and the products' complex, by descents on the potential, whose saddle is like this one", "imaginary_mode_cm-1": "1309i", "enthalpy_over_the_free_reactants_at_298_K_kJ_mol": {"ωB97M-V": 155.2, "PW6B95-D3(BJ)": 157.8, "PBE0-D3(BJ)": 144.3, "r²SCAN-D4": 125.8, "range": "32.0 kJ/mol, 22% of their mean size", "signs": "agree"}, "of_which_zero_point_kJ_mol": -9.8, "entropy_at_298_K_J_mol_K": -164.6, "parting": ["W–C 2.79 Å, order 0.29; summed over that group's 5 donor atoms, 0.51", "H–N 1.36 Å, order 0.35"], "forming": ["W–N 2.08 Å, order 0.69; summed over that group's 2 donor atoms, 1.21", "H–C 1.35 Å, order 0.53"], "charge_on_the_first_reactants_atoms_e": -0.25, "structure_Å": "W 0.00 0.00 0.00; C 0.41 -2.17 -0.27; H 0.62 -2.84 0.57; C 1.40 -1.52 -1.07; H 2.47 -1.56 -0.91; C 0.75 -0.79 -2.08; H 1.23 -0.15 -2.82; C -0.66 -0.95 -1.92; H -1.41 -0.52 -2.58; C -0.89 -1.84 -0.80; H -1.84 -2.27 -0.50; C -2.27 1.94 -0.33; H -1.86 2.34 -1.26; C -2.72 0.63 -0.13; H -2.85 -0.12 -0.90; C -3.32 0.56 1.19; H -3.79 -0.33 1.62; C -3.18 1.78 1.80; H -3.50 2.04 2.81; C -2.42 2.66 0.91; H -2.40 3.75 0.98; H 1.58 0.01 0.64; H 0.55 1.34 -0.92; N -0.17 1.36 1.56; H 0.65 1.77 1.97; H -1.25 2.18 1.38; N -0.47 0.09 2.14; H 0.21 -0.23 2.81; H -1.42 0.09 2.50"}], "lowest_complexes_found": [{"what": "the products' complex", "enthalpy_over_the_free_reactants_at_298_K_kJ_mol": {"ωB97M-V": 68.1, "PW6B95-D3(BJ)": 72.3, "PBE0-D3(BJ)": 60.2, "r²SCAN-D4": 42.6, "range": "29.7 kJ/mol, 49% of their mean size", "signs": "agree"}, "entropy_at_298_K_J_mol_K": -179.5, "parting": ["W–C 2.23 Å, order 0.76; summed over that group's 5 donor atoms, 1.63", "H–N 2.57 Å, order 0.00"], "forming": ["W–N 2.12 Å, order 0.66; summed over that group's 2 donor atoms, 1.42", "H–C 1.11 Å, order 0.93"], "charge_on_the_first_reactants_atoms_e": -0.05}]}], "rates": {"°C": [100, 200, 300, 400], "log10_rate_constant_cm3_per_molecule_and_s": {"ωB97M-V": [-36.3, -31.7, -28.7, -26.5], "PW6B95-D3(BJ)": [-36.7, -32.0, -28.9, -26.7], "PBE0-D3(BJ)": [-34.9, -30.6, -27.7, -25.7], "r²SCAN-D4": [-32.4, -28.6, -26.1, -24.3], "range": [4.3, 3.4, 2.8, 2.4]}, "ωB97M-V_log10_chance_per_collision": [-26.9, -22.4, -19.4, -17.2], "ωB97M-V_limited_at_300_°C_by": "a saddle", "ωB97M-V_tunnelling_factor_at_the_highest_saddle": [3.0, 2.0, 1.6, 1.4]}, "run_times": ["search over shapes, conformers and spins, with the learned potential OrbMol-v2, 4 runs (6 to 23 atoms): 16 to 240 s each on 4 vCPUs (AMD EPYC, Intel Xeon).", "ωB97X-D3(BJ) relaxations and vibrations, and single points in four functionals, in PySCF, 2 runs (18 to 23 atoms): 2,246 to 2,770 s each on 8 vCPUs (AMD EPYC, Intel Xeon).", "ωB97X-D3(BJ) relaxations and vibrations, and single points in four functionals, in PySCF, 2 runs (6 to 11 atoms): 35 to 154 s each on 4 vCPUs (AMD EPYC).", "search for a reaction's path, with the learned potential OrbMol-v2, 2 runs (29 atoms): 1,984 to 2,313 s each on 16 vCPUs (AMD EPYC).", "ωB97X-D3(BJ) saddle search and vibrations, and single points in four functionals, in PySCF (29 atoms): 3,025 s on 16 vCPUs (AMD EPYC).", "ωB97X-D3(BJ) relaxation of a complex, its vibrations, and single points in four functionals, in PySCF (29 atoms): 3,090 s on 16 vCPUs (AMD EPYC)."]}